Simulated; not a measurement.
{"film": "amorphous InGaZnO₄ (cooled at 3 K/ps)", "defect": "one Cl in place of an O", "series": "Cl atoms in place of O in amorphous InGaZnO₄ (cooled at 3 K/ps), from site to site", "method": "Plane-wave PAW DFT in our DFT code, at the one k-point (¼, ¼, ¼) and at the film's own fixed lattice. r²SCAN found the structures, with the middle of a smooth cutoff at 330 eV in the searches and then at 540 eV. HSE06, DD-PBE0 and HISS are single points at those structures, at 510 eV. DD-PBE0 has 1/ε∞ = 0.275 of exact exchange, by the film's calculated ε∞, and HISS is a double range-separated hybrid. An even number of electrons was relaxed without spin, and then tested for a lower magnetic state in r²SCAN, but not in the hybrids. \"HSE06, relaxed\" is no single point, but has each structure converged again in HSE06. At each charge DFT relaxed starting structures about the site. Where a first round of those gave a form of the wanted sort, with an even number of electrons, a learned potential proposed more. The lowest form of that sort was taken, which needn't be the lowest in the cell. Where hops were searched, it then settled, step by step, into any lower minimum that it reaches with its charge kept, either over less than 0.2 eV or, if that minimum is no hop away, by a way no higher than its lowest hop. The film wasn't annealed about it. At +1 it's the ion Cl⁻ at the chosen O's site, or within 2.5 Å of it. At −1, r²SCAN searched for a form that traps two further electrons on metals, of which one lies within 4.2 Å of that site or of the ion. Where there is none, or the level (+1/−1) lies over the conduction edge, it's a shallow donor as far as this search shows, and any such trap is at most metastable. Its starts had the ion at or beside its site, so that form and level are for an ion that has had no time to diffuse away. Parting into a neutral vacancy and a distant ion is often lower, and is estimated apart, where both were calculated. That adds the vacancy's formation energy to that of the added ion that is its cell's lowest in r²SCAN, with no interaction or barrier. Charge 0 wasn't searched, since all three traps of one electron that we tested gave it to the band in a larger cell. A hop moves the defect by over 1.5 Å, or changes which anions are bonded to each other. It keeps its charge all the way, and in r²SCAN has a barrier back of at least 0.15 eV. Ways on which the charge leaves for a band weren't aimed at, and don't count. A move of under 2.5 Å counts only if the ion both loses a metal and gains one. Changing places with an O was hardly searched. A hop may only cross the void that it's in, and leaving that can take several times as much, so the lowest doesn't show how mobile it is. Its hops were aimed at places between the film's atoms. Most leave its own site vacant, though an O may move in. Those by way of a second vacancy, which may be far lower, weren't searched. A hop's barrier is r²SCAN's highest saddle over the start, with no zero-point energy or correction for images. Where it has several, those within 0.1 eV of that one were tested too, and some lower ones, as where its prefactor is large. Its rate adds the waiting time over any of them that lengthens the wait by a quarter or more in some method. An untested one may still be the slowest. A rate is along that one way, and counts no time in any minimum but the start. A hop's end may fall further. A single hop may be undone, so these aren't the activation energies of diffusion. Climbing-image nudged elastic bands (NEBs) ran towards the likeliest neighbouring minima. A saddle was sought at each hump, and any that converged was relaxed down both sides, until saddles, or NEBs with no hump, joined the two ends, or a few rounds had run. The lowest hops found are given, with each sort of end in turn. Rates are from harmonic transition-state theory with quantum modes and no thermal expansion, times Skodje and Truhlar's tunnelling factor for a parabolic barrier. A prefactor is one saddle's rate divided by exp(−barrier/kT), so it includes the zero-point energy, which the barrier leaves out. Every method's rate has r²SCAN's prefactor, in which any other mode within 15 cm⁻¹ of zero counts as 15. The modes are the whole cell's, at the lower cutoff. Structures and charges are r²SCAN's. A way that was still unjoined after a few rounds of NEBs was dropped, unless those put it under every joined hop, in which case more were run. In, Ga and Zn count as bonded to O, F or N within 2.65, 2.35 and 2.5 Å, and to Cl within 0.35 more. Two anions are bonded within 2.1 Å, or 2.3 with Cl. A metal's count of O leaves out an added O₂. Its bond to O is broken or made if it passes that length by 0.15 Å on both sides.", "film's_making": "The film is modelled by 8 cubic, periodic and stoichiometric cells of 168 atoms, with no surface and no hydrogen of their own. A learned potential cooled each from a melt, at 3 K/ps from 1,900 to 700 K, at no pressure. r²SCAN relaxed the cells to zero pressure, though a cube keeps a shear stress of about 1 GPa, and aged them: it put a vacancy (neutral, and +2) or a proton at each O, or a hydride beside each metal atom, relaxed, undid that and relaxed again, and kept any form that was over 0.04 eV lower with no O–O or metal–metal bond. A wider search can still find lower ones. A sputtered or ALD film isn't made so, and its structure may differ.", "known_errors": "At 14 sites of seven such defects in two compositions, r²SCAN's search was repeated with about twice the starts and paths. Two, of F and Cl in an O's place, found lower starts and hadn't ended. Of the others' 14 lowest barriers, eight stayed within 0.05 eV, and six fell, by 3 to 23%, so a lower hop is often missed. Converged again in cells four times as large, in r²SCAN at the lower cutoff, 13 barriers moved by 0.06 eV (root mean square; 4% of their mean), and one of them by about 20%. Another, which moves 26 atoms, didn't converge there. At the same structures, 94 r²SCAN barriers, none of them O₂'s, differed in VASP by 0.05 eV (root mean square; 4% of their mean), and the oxide ion's by 9%. Against the RPA at the same structures, 131 barriers of F, Cl, N₂ and the oxide ion differed by 8% in r²SCAN, 4% in HSE06, 5% in DD-PBE0 and 14% in HISS (root mean squares, over their mean of 1.3 eV). These defects' prefactors weren't tested, and nor was the harmonic approximation.", "lab_check": "We know of no measured barrier or rate that is surely this defect's, so these values are unchecked.", "cell": {"atoms": "In24 Ga24 Zn24 O96", "side_Å": 12.95, "film's_density_g/cm³": 5.88}, "site": "cell 2, site 92 (In2Zn), an O that was chosen at random, apart from its cell's others, though its defect then led to a lower form of the cell", "charges": [{"charge": "+1", "start": {"it_is": "a chloride ion", "its_anions": [{"atom": "Cl", "its_metals_(and_how_many_O_each_has)": "Zn at 2.37 Å (3 O), In at 2.52 Å (5 O)", "Bader_charge_e": -0.64}]}, "search": "36 relaxations at neighbouring places, 14 NEBs and 8 saddles, some of which may be the same, with some steps of its lowest way taken from another search in this cell, whose relaxations and NEBs aren't in these counts", "hops": [{"hop": "Cl changes places with an O", "its_move_Å": 2.85, "its_metals": {"kept": "none", "lost": "InZn", "gained": "InGa"}, "from_its_site_at_the_start_and_the_end_Å": [0.3, 3.1], "an_O_ends_within_1_Å_of_where_it_was": true, "saddles_on_the_way": 4, "film's_change": {"furthest_move": "O by 3.16 Å", "move_over_0.5_Å": "3 O, 1 Cl, 1 In and 2 Zn", "bonds_broken": "3 In–O, 2 Ga–O and 2 Zn–O", "bonds_made": "2 In–O and 3 Zn–O"}, "saddle": {"its_unstable_mode_moves_most": "O", "its_anions": [{"atom": "Cl", "its_metals_(and_how_many_O_each_has)": "Ga at 2.45 Å (4 O), Zn at 2.60 Å (4 O), In at 2.64 Å (5 O)", "Bader_charge_e": -0.67}], "moving_O's_metals": "Ga at 1.86 Å (4 O), Ga at 1.99 Å (4 O), In at 2.14 Å (4 O)", "atoms_within_3.5_Å_of_the_moving_O_xyz": "O 0.00 0.00 0.00; Ga 1.41 -0.95 0.74; Ga 0.81 1.81 0.14; In -1.28 -1.48 -0.87; O 1.91 0.80 1.36; O 0.52 -2.48 -1.01; Cl -1.14 2.11 -1.32; O 1.10 -2.01 2.13; O 2.91 -1.54 -0.27; In 2.02 -1.38 -2.27", "imaginary_wavenumber_cm⁻¹": 73}, "end": {"it_is": "a chloride ion", "its_anions": [{"atom": "Cl", "its_metals_(and_how_many_O_each_has)": "Ga at 2.25 Å (3 O), In at 2.63 Å (4 O)", "Bader_charge_e": -0.63}]}, "end_over_the_start_eV": {"r²SCAN": 0.28, "HSE06": 0.32, "DD-PBE0": 0.31, "HISS": 0.2, "HSE06, relaxed": 0.32}, "barrier_eV": {"r²SCAN": 2.4, "HSE06": 2.6, "DD-PBE0": 2.64, "HISS": 2.84, "HSE06, relaxed": 2.55}, "barrier's_range_across_methods": {"eV": 0.44, "percent_of_their_mean": 17}, "zero-point_change_eV": -0.05, "rates": {"100 °C": {"prefactor_THz": 280.0, "log10_of_the_rate_per_second": {"r²SCAN": -18.0, "HSE06": -20.7, "DD-PBE0": -21.2, "HISS": -23.9, "HSE06, relaxed": -19.9}, "range_in_decades": 5.9}, "250 °C": {"prefactor_THz": 250.0, "log10_of_the_rate_per_second": {"r²SCAN": -8.8, "HSE06": -10.7, "DD-PBE0": -11.0, "HISS": -13.0, "HSE06, relaxed": -10.1}, "range_in_decades": 4.2}, "400 °C": {"prefactor_THz": 230.0, "log10_of_the_rate_per_second": {"r²SCAN": -3.6, "HSE06": -5.1, "DD-PBE0": -5.4, "HISS": -6.9, "HSE06, relaxed": -4.7}, "range_in_decades": 3.3}}}], "barriers_of_the_other_hops_that_were_found,_in_r²SCAN_at_the_lower_cutoff_eV": [3.36], "notes": ["While its hops were searched, it settled 0.08 eV under the first search's lowest form, in r²SCAN, and they start from there."]}], "note_on_the_runs": "A run of rough relaxations has up to four, with the time of all and the steps of the longest.", "run_times": ["rough r²SCAN relaxations of a search, in our DFT code, 25 runs (168 atoms): 325 to 2,671 s each on 4 vCPUs (AMD EPYC, AMD EPYC 9755, Intel Xeon).", "rough r²SCAN bands, with their saddles and descents, in our DFT code, 38 runs (168 atoms): 171 to 3,446 s each on 4 vCPUs (AMD EPYC, AMD EPYC 9755, Intel Xeon).", "r²SCAN saddle search and single point, in our DFT code (168 atoms): 219 s on 8 vCPUs (Intel Xeon).", "single points in HSE06, DD-PBE0, HISS, with the search for lower states, in our DFT code, 2 runs (168 atoms): 46 to 61 s each on one H100.", "HSE06 saddle search and single point, in our DFT code (168 atoms): 57 s on one H100.", "r²SCAN relaxation and single point, in our DFT code (168 atoms): 194 s on 8 vCPUs (Intel Xeon).", "HSE06 relaxation and single point, in our DFT code (168 atoms): 28 s on one H100.", "the whole cell's rough r²SCAN force constants, by finite differences, in our DFT code, 2 runs (168 atoms): 184 to 205 s each on one H100."]}